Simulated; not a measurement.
{"series": "Paramagnetic pairs with a vacancy of N in wurtzite AlN, at the charge +2", "what_changes": "its partner (a small v is a vacancy)", "about": "These values are gathered from the members' own records, and the series may have further members that aren't given here. A pair of members is compared in the methods that have both. The methods disagree on it if two put it in opposite orders, each by more than any stated margin, and it's otherwise too close to tell if one is within that margin. Signs are counted likewise. A percentage is null where the mean size is within the margin. Agreement between methods doesn't show that they're right.", "quantities": [{"quantity": "the principal hyperfine coupling of ²⁷Al, for the shell and along the axis where it's largest in HSE06, in MHz", "methods_and_checks": ["These are calculated by DFT in VASP, in HSE06, a dielectric-dependent PBE0, r²SCAN and PBEsol, all at HSE06's static structure, with no spin–orbit coupling. Even in the hybrids, a small isotropic part can be off by tens of per cent or more for that reason, as each record's tests on radicals show. Each cell has one k-point. For the same spin density a coupling goes as 1/S. Against measured couplings, HSE06's median error in size was 7% for nuclei other than transition-metal guests' own, which passed our check, and 39% for those, which missed it: d³ and d⁵ ions were too small, and the d⁷ and d⁸ ions of Co, Ni and Cu too large."], "members": [{"member": "B_Al, S = 1/2", "HSE06": 130.0, "DD-PBE0": 129.0, "r²SCAN": 146.0, "PBEsol": 139.0}, {"member": "Ga_Al, S = 1/2", "HSE06": 61.8, "DD-PBE0": 61.1, "r²SCAN": 72.2, "PBEsol": 72.1}, {"member": "Li_Al, S = 1/2", "HSE06": -30.3, "DD-PBE0": -30.0, "r²SCAN": -27.5, "PBEsol": -19.0}, {"member": "Sc_Al, S = 1/2", "HSE06": 70.0, "DD-PBE0": 69.4, "r²SCAN": 84.8, "PBEsol": 82.6}, {"member": "Y_Al, S = 1/2", "HSE06": 92.6, "DD-PBE0": 92.2, "r²SCAN": 109.0, "PBEsol": 104.0}], "agreement": {"margin": 1.0, "all methods": {"on_each_member's_sign": {"agree": 5, "disagree": 0}, "on_each_pair's_order": {"agree": 10, "disagree": 0}}, "DD-PBE0 against HSE06": {"on_each_member's_sign": {"agree": 5, "disagree": 0}, "on_each_pair's_order": {"agree": 10, "disagree": 0}, "mean_difference": -0.48, "mean_absolute_difference_as_percent_of_the_mean_size": 0.8, "mean_absolute_difference_in_changes_between_members_as_percent_of_their_mean_size": 0.8}, "r²SCAN against HSE06": {"on_each_member's_sign": {"agree": 5, "disagree": 0}, "on_each_pair's_order": {"agree": 10, "disagree": 0}, "mean_difference": 12.1, "mean_absolute_difference_as_percent_of_the_mean_size": 15.7, "mean_absolute_difference_in_changes_between_members_as_percent_of_their_mean_size": 9.3}, "PBEsol against HSE06": {"on_each_member's_sign": {"agree": 5, "disagree": 0}, "on_each_pair's_order": {"agree": 10, "disagree": 0}, "mean_difference": 10.9, "mean_absolute_difference_as_percent_of_the_mean_size": 14.2, "mean_absolute_difference_in_changes_between_members_as_percent_of_their_mean_size": 2.4}}}, {"quantity": "the principal hyperfine coupling of ¹⁴N, for the shell and along the axis where it's largest in HSE06, in MHz", "methods_and_checks": ["These are calculated by DFT in VASP, in HSE06, a dielectric-dependent PBE0, r²SCAN and PBEsol, all at HSE06's static structure, with no spin–orbit coupling. Even in the hybrids, a small isotropic part can be off by tens of per cent or more for that reason, as each record's tests on radicals show. Each cell has one k-point. For the same spin density a coupling goes as 1/S. Against measured couplings, HSE06's median error in size was 7% for nuclei other than transition-metal guests' own, which passed our check, and 39% for those, which missed it: d³ and d⁵ ions were too small, and the d⁷ and d⁸ ions of Co, Ni and Cu too large."], "members": [{"member": "B_Al, S = 1/2", "HSE06": 9.8, "DD-PBE0": 9.77, "r²SCAN": 10.9, "PBEsol": 8.8}, {"member": "Ga_Al, S = 1/2", "note": "In PBEsol this coupling differs between the one k-point and a mesh by 12% of the larger.", "HSE06": 10.6, "DD-PBE0": 10.6, "r²SCAN": 12.3, "PBEsol": 9.73}, {"member": "Li_Al, S = 1/2", "HSE06": 85.7, "DD-PBE0": 84.8, "r²SCAN": 95.9, "PBEsol": 54.9}, {"member": "Sc_Al, S = 1/2", "HSE06": 11.2, "DD-PBE0": 11.1, "r²SCAN": 12.7, "PBEsol": 10.2}, {"member": "Y_Al, S = 1/2", "HSE06": 11.9, "DD-PBE0": 11.9, "r²SCAN": 13.3, "PBEsol": 10.8}], "agreement": {"margin": 1.0, "all methods": {"on_each_member's_sign": {"agree": 5, "disagree": 0}, "on_each_pair's_order": {"agree": 6, "disagree": 0, "too_close_to_tell": 4}}, "DD-PBE0 against HSE06": {"on_each_member's_sign": {"agree": 5, "disagree": 0}, "on_each_pair's_order": {"agree": 7, "disagree": 0, "too_close_to_tell": 3}, "mean_difference": -0.206, "mean_absolute_difference_as_percent_of_the_mean_size": 0.8, "mean_absolute_difference_in_changes_between_members_as_percent_of_their_mean_size": 1.2}, "r²SCAN against HSE06": {"on_each_member's_sign": {"agree": 5, "disagree": 0}, "on_each_pair's_order": {"agree": 6, "disagree": 0, "too_close_to_tell": 4}, "mean_difference": 3.18, "mean_absolute_difference_as_percent_of_the_mean_size": 12.3, "mean_absolute_difference_in_changes_between_members_as_percent_of_their_mean_size": 12.1}, "PBEsol against HSE06": {"on_each_member's_sign": {"agree": 5, "disagree": 0}, "on_each_pair's_order": {"agree": 7, "disagree": 0, "too_close_to_tell": 3}, "mean_difference": -6.95, "mean_absolute_difference_as_percent_of_the_mean_size": 26.9, "mean_absolute_difference_in_changes_between_members_as_percent_of_their_mean_size": 39.2}}}]}